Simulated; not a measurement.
{"formula": "Bi2MgO4", "space_group": "P4_2/mbc", "property": "elastic stiffness", "method": {"name": "r²SCAN, from the stresses under small strains with the atoms relaxed, at 0 K", "program": "dft", "known_error": "In our tests of r²SCAN on semiconductors and insulators without moments, the bulk modulus was typically 6% from the measured one (167 crystals), and the shear modulus 4%, mostly too high (57)."}, "notes": ["The values leave out spin–orbit coupling.", "The remaining notes are on the crystal's structure and ground state.", "With spin–orbit coupling a gap in r²SCAN is usually too narrow, so it needn't be nearer the real one than the gap without."], "caution": "Some of these results are doubtful; see the notes after them.", "values": {"bulk_modulus_GPa": null, "shear_modulus_GPa": null, "young_modulus_GPa": null, "poisson_ratio": null, "elastically_stable": null, "elastic_constants_GPa": null, "density_g_per_cm3": 7.43}, "structure": {"cell": {"a": 8.553, "c": 6.183}, "sites": [["Bi", "8h", 0.1612, 0.1697, 0], ["Mg", "4d", 0, 0.5, 0.25], ["O", "8g", 0.173, 0.673, 0.25], ["O", "8h", 0.1392, 0.4085, 0]], "relaxed_in": "r²SCAN", "starting_structure": "a guess, made by putting other elements into another crystal's structure, and relaxing or resizing it with learned potentials"}, "ground_state": {"method": "r²SCAN", "program": "dft", "energy_above_hull_meV_per_atom": 10, "magnetic_order": "none"}, "notes_on_the_results": {"notes": ["A strain of about 1% moves atoms by up to 0.17 Å, too far for the stresses to be taken as linear in it, so there are no reliable elastic constants. The crystal is very soft along that motion, or unstable. Atoms of the site O1, counting that element's sites in the structure's order, move furthest, one of them roughly along [1−10], under the strain ε₂ = −1%, ε₅ = +1.5% (x along a and y in the plane of a and b).", "A linear fit to the stresses all the same gives, in GPa, C₁₁ = 55.3, C₁₂ = 51.9, C₁₃ = 33.6, C₃₃ = 112, C₄₄ = −25.9, C₆₆ = 45.8 (atoms relaxed under strains of about 1%, x along a and y in the plane of a and b). By those the crystal would be mechanically unstable, but such a fit can't show that it is. These numbers may be far off, and don't count as results.", "The remaining notes are on the crystal's structure and ground state.", "Learned potentials relaxed some other structures of this formula and put them higher, and DFT didn't calculate them, so one may still be lower.", "Without spin–orbit coupling, a wide gap in r²SCAN of an oxide of Bi is typically within about 10% of the measured edge of absorption."]}, "run_times": {"this_property": ["r²SCAN relaxation in a fixed cell for the elastic constants, 4 runs (28 atoms, 54 k-points): from 18 s (4 steps) to 36 s (7 steps) on 16 vCPUs (AMD EPYC), summing to 1.8 min."]}}